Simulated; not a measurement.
{"formula": "Mg4As2O", "space_group": "I4/mmm", "property": "band gap", "method": {"name": "HSE06, without phonons or spin–orbit coupling, but for the values that name the coupling", "program": "dft", "known_error": "In our tests on 150 semiconductors to which it gave 1 to 4 eV, HSE06 missed the measured gap by 0.3 eV on average, and was up to about 1 eV too narrow in ionic ones."}, "notes": ["HSE06's band edges were sought on its k-mesh, at points where the ground state's bands lie at or near their edges, and where its own levels pointed to a narrower gap. So a place that symmetry doesn't fix is usually taken from those bands, and is only rough.", "Coordinates of k are in the reciprocal axes of the conventional cell."], "values": {"band_gap_eV": 1.78, "gap_type": "indirect", "valence_top_at": "near k = (0.37, 0, 1)", "conduction_bottom_at": "zone-boundary point k = (0.5, 0.5, 0)", "least_direct_gap_eV": 2.22, "least_direct_gap_at": "zone-boundary point k = (0, 0, 1)", "band_gap_with_spin_orbit_eV": 1.75}, "structure": {"cell": {"a": 4.089, "c": 13.769}, "sites": [["Mg", "4c", 0, 0.5, 0], ["Mg", "4e", 0, 0, 0.168], ["As", "4e", 0, 0, 0.3602], ["O", "2a", 0, 0, 0]], "relaxed_in": "r²SCAN", "starting_structure": "a guess, made by putting other elements into another crystal's structure, and relaxing or resizing it with learned potentials"}, "ground_state": {"method": "r²SCAN", "program": "dft", "energy_above_hull_meV_per_atom": 88, "band_gap_eV": 1.67, "magnetic_order": "none"}, "notes_on_the_results": {"notes": ["The gap with spin–orbit coupling is HSE06's, less the 0.03 eV that the coupling takes from the gap in r²SCAN on this structure."]}, "run_times": {"this_property": ["HSE06 single point with band energies (7 atoms, 72 k-points, bands at 2 k-points): 12 s on 16 vCPUs (AMD EPYC).", "r²SCAN+SOC single point with band energies (7 atoms, 72 k-points, with a search for the band edges over many further k-points): 8 s on 16 vCPUs (AMD EPYC).", "Together these used 5.3 vCPU-minutes.", "Of these, the runs added for a study of the band edges with spin–orbit coupling (methods run: r²SCAN+SOC) used 2.1 vCPU-minutes.", "A calculation may also rest on runs that weren't added for it."]}}